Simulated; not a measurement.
{"material": "Fm-3m GeTe(110) on F-43m BN(110)", "family": "junctions of semiconductors and insulators", "design": {"substrate": "BN F-43m", "film": "GeTe Fm-3m", "fit": 1}, "method": "One abrupt interface between two stoichiometric slabs in vacuum, at 0 K, with the film strained to the substrate. Indices are on the axes of each space group's standard setting. Each crystal was relaxed beforehand in r²SCAN+rVV10 in VASP. The learned potential PET-MAD ranked its faces and endings, and with D3 chose the arrangement, and but for magnetic metals and some other magnets set the film's thinning and inner displacements and each slab's far face, which DFT holds as they are. r²SCAN+rVV10 in our DFT code (PAW, 480 eV, dipole correction) relaxed up to 6 Å on each side of the interface, and the same atoms of each slab alone, for up to three pairs of endings. The values are those of the pair with the highest work of separation less the cost of its two cuts, which is the potential's less what the bare slabs gain in DFT. Band edges are those of the unstrained bulk crystals in HSE06, plus any spin–orbit shift from r²SCAN in VASP, lined up by the atoms' potentials in each slab's middle, and followed to the interface along any field there.", "check_against_measurements": {"summary": "The valence offsets were compared with published measurements on 103 pairs, whatever face was measured, and the conduction offsets on 40, many of them derived from measured gaps. They were 0.91 and 0.93 eV off (root mean square). Half of the valence offsets were within 0.38 eV, but 19 missed by over 1 eV, and the worst by 3.9 eV. Sorted afterwards, those with a face that is said to be made neutral by a partly filled plane, or with a warning of a field, did no better than predicting no change, and those with a gap of over 6 eV were about 1.2 eV off. The work and the dipole are unchecked. About a fifth of the library was added after this comparison: most of its magnets, ordered alloys and semimetals, every crystal of over 24 atoms, and those with Pr, Nd or a noble gas.", "properties": {"valence offset": {"bar": "missed, with a mean error in a change of 0.92 eV, against a bar of 0.35 and 1.76 for predicting no change", "least_change_taken_as_resolved": "0.95 eV"}, "conduction offset": {"bar": "missed, with a mean error in a change of 0.70 eV, against a bar of 0.35 and 1.42 for predicting no change", "least_change_taken_as_resolved": "0.95 eV"}}}, "known_limit": "Our DFT code often warns that a k-mesh, which is shifted off Γ, lacks the crystal's symmetry. For 107 bulk crystals with that warning, the HSE06 gaps were within 0.1 eV of VASP's. Its effect on the slabs is untested.", "warnings": ["Spin–orbit coupling may close or invert GeTe's gap, which these edges don't allow for, so they may be out by a few tenths of an eV.", "Nothing tests how far the two crystals would react in time, or whether this interface could be grown. Other faces, endings or oxygen contents can give very different values."], "substrate": {"formula": "BN", "space_group": "F-43m", "lattice_lengths_A": [3.611, 3.611, 3.611], "face": "(110)", "cells_in_the_ending": 1, "outer_planes_before_relaxing": "BN, BN at 1.3 Å, BN at 2.6 Å", "on_the_relaxed_bare_face": "each element's outermost atom lies at a depth of 0.0 Å for N and 0.2 Å for B", "hse06_gap_eV": 5.79, "r2scan_rvv10_gap_without_spin_orbit_coupling_eV": 4.96, "spin_orbit_coupling_included": false, "bare_ionisation_energy_eV": 7.94, "bare_electron_affinity_eV": 2.15}, "film": {"formula": "GeTe", "space_group": "Fm-3m", "lattice_lengths_A": [5.945, 5.945, 5.945], "face": "(110)", "cells_in_the_ending": 1, "outer_planes_before_relaxing": "GeTe, GeTe at 2.1 Å", "on_the_relaxed_bare_face": "each element's outermost atom lies at a depth of 0.0 Å for Te and 0.3 Å for Ge", "note": "The lattice lengths are the unstrained crystal's, and the bare levels the strained film's.", "hse06_gap_eV": 0.28, "r2scan_rvv10_gap_without_spin_orbit_coupling_eV": 0.12, "spin_orbit_coupling_included": true, "bare_ionisation_energy_eV": 4.52, "bare_electron_affinity_eV": 4.23}, "fit": "3 cells of GeTe(110) on 8 of BN(110), with [1-1-2] along [001], in 73.7 Å² and 242 atoms; the film is strained by −0.8% and −0.8% in the plane and +0.5% along its normal", "values": {"valence_offset_eV": 3.46, "conduction_offset_eV": -2.05, "work_of_separation_J_per_m2": 0.3, "shortest_distance_across_A": 3.35, "interface_dipole_eV": 0.04, "alignment": "straddling (type I), with the lower conduction edge in GeTe and the higher valence edge in GeTe"}, "standard_errors": {}, "definitions": {"valence_offset_eV": "The film's valence edge less the substrate's.", "conduction_offset_eV": "The film's conduction edge less the substrate's.", "work_of_separation_J_per_m2": "The energy to part the interface into two relaxed slabs, with the film still strained.", "shortest_distance_across_A": "The shortest distance between an atom of the substrate and one of the film.", "interface_dipole_eV": "How far joining raises the film's levels against the substrate's, from where a common vacuum level puts them."}, "search": ["the learned potential PET-MAD, with D3's dispersion, relaxed 32 placings, and has a work of separation of 0.34 J/m² for this one", "BN ends, before relaxing and in one cell of its face, in BN, BN at 1.3 Å, BN at 2.6 Å", "GeTe ends, before relaxing and in one cell of its face, in GeTe, GeTe at 2.1 Å"], "other_endings": [], "bonding": "shortest distance across 3.35 Å (Te–N, the film's atom first); contacts within 1.17 times their covalent radii and 0.7 Å of both atoms' shortest: none", "structure": {"cell_A": [[0.0, 7.221, 0.0], [-10.212, 0.0, 0.0], [0.0, 0.0, 50.4]], "symbols": "B N B N B N B N B N B N B N B N B N B N B N B N B N B N B N B N B N B N B N B N B N B N B N B N B N B N B N B N B N B N B N B N B N B N B N B N B N B N B N B N B N B N B N B N B N B N B N B N B N B N B N B N B N B N B N B N B N B N B N B N B N B N B N B N B N B N B N B N B N B N B N B N B N B N B N B N B N B N B N B N B N B N B N B N B N B N B N B N Ge Te Ge Te Ge Te Ge Te Ge Te Ge Te Ge Te Ge Te Ge Te Ge Te Ge Te Ge Te Ge Te Ge Te Ge Te Ge Te Ge Te Ge Te Ge Te Ge Te Ge Te Ge Te Ge Te Ge Te Ge Te Ge Te Ge Te Ge Te Ge Te Ge Te Ge Te Ge Te Ge Te", "substrate_atoms": 176, "positions_from_the_learned_potential_A": [[-7.66, 3.42, 6.96], [-6.38, 2.76, 6.74], [-6.38, 1.8, 7.97], [-7.66, 0.92, 7.98], [-7.66, 7.22, 9.31], [-6.38, 2.71, 9.29], [-6.38, 1.81, 10.56], [-7.66, 0.9, 10.56], [-7.66, 3.61, 11.84], [-6.38, 2.71, 11.84], [-6.38, 1.81, 13.11], [-7.66, 0.9, 13.11], [-7.66, 0.0, 14.39], [-6.38, 2.71, 14.39], [-6.38, 1.81, 15.67], [-7.66, 0.9, 15.67], [-7.66, 7.22, 16.91], [-6.38, 2.7, 16.94], [-6.38, 1.8, 18.25], [-7.66, 0.92, 18.24], [-7.66, 7.03, 19.25], [-6.38, 2.77, 19.49], [-7.66, 7.03, 6.96], [-6.38, 6.38, 6.74], [-6.38, 5.41, 7.97], [-7.66, 4.53, 7.98], [-7.66, 3.61, 9.31], [-6.38, 6.32, 9.29], [-6.38, 5.42, 10.56], [-7.66, 4.51, 10.56], [-7.66, 7.22, 11.84], [-6.38, 6.32, 11.84], [-6.38, 5.42, 13.11], [-7.66, 4.51, 13.11], [-7.66, 3.61, 14.39], [-6.38, 6.32, 14.39], [-6.38, 5.42, 15.67], [-7.66, 4.51, 15.67], [-7.65, 3.61, 16.91], [-6.38, 6.32, 16.94], [-6.39, 5.41, 18.24], [-7.66, 4.53, 18.24], [-7.66, 3.43, 19.26], [-6.38, 6.39, 19.47], [-5.11, 3.42, 6.96], [-3.83, 2.76, 6.74], [-3.83, 1.8, 7.97], [-5.11, 0.92, 7.98], [-5.11, 7.22, 9.31], [-3.83, 2.71, 9.29], [-3.83, 1.81, 10.56], [-5.11, 0.9, 10.56], [-5.11, 3.61, 11.84], [-3.83, 2.71, 11.84], [-3.83, 1.81, 13.11], [-5.11, 0.9, 13.11], [-5.11, 0.0, 14.39], [-3.83, 2.71, 14.39], [-3.83, 1.81, 15.67], [-5.11, 0.9, 15.67], [-5.11, 0.0, 16.91], [-3.83, 2.71, 16.94], [-3.82, 1.8, 18.24], [-5.1, 0.93, 18.24], [-5.1, 7.04, 19.26], [-3.83, 2.77, 19.48], [-5.11, 7.03, 6.96], [-3.83, 6.38, 6.74], [-3.83, 5.41, 7.97], [-5.11, 4.53, 7.98], [-5.11, 3.61, 9.31], [-3.83, 6.32, 9.29], [-3.83, 5.42, 10.56], [-5.11, 4.51, 10.56], [-5.11, 7.22, 11.84], [-3.83, 6.32, 11.84], [-3.83, 5.42, 13.11], [-5.11, 4.51, 13.11], [-5.11, 3.61, 14.39], [-3.83, 6.32, 14.39], [-3.83, 5.42, 15.67], [-5.11, 4.51, 15.67], [-5.11, 3.61, 16.91], [-3.83, 6.32, 16.94], [-3.83, 5.42, 18.25], [-5.11, 4.54, 18.24], [-5.11, 3.43, 19.26], [-3.83, 6.39, 19.5], [-2.55, 3.42, 6.96], [-1.28, 2.76, 6.74], [-1.28, 1.8, 7.97], [-2.55, 0.92, 7.98], [-2.55, 7.22, 9.31], [-1.28, 2.71, 9.29], [-1.28, 1.81, 10.56], [-2.55, 0.9, 10.56], [-2.55, 3.61, 11.84], [-1.28, 2.71, 11.84], [-1.28, 1.81, 13.11], [-2.55, 0.9, 13.11], [-2.55, 0.0, 14.39], [-1.28, 2.71, 14.39], [-1.28, 1.81, 15.67], [-2.55, 0.9, 15.67], [-2.55, 7.22, 16.91], [-1.28, 2.71, 16.94], [-1.27, 1.81, 18.25], [-2.54, 0.93, 18.24], [-2.55, 7.04, 19.26], [-1.28, 2.77, 19.49], [-2.55, 7.03, 6.96], [-1.28, 6.38, 6.74], [-1.28, 5.41, 7.97], [-2.55, 4.53, 7.98], [-2.55, 3.61, 9.31], [-1.28, 6.32, 9.29], [-1.28, 5.42, 10.56], [-2.55, 4.51, 10.56], [-2.55, 7.22, 11.84], [-1.28, 6.32, 11.84], [-1.28, 5.42, 13.11], [-2.55, 4.51, 13.11], [-2.55, 3.61, 14.39], [-1.28, 6.32, 14.39], [-1.28, 5.42, 15.67], [-2.55, 4.51, 15.67], [-2.55, 3.61, 16.91], [-1.27, 6.32, 16.94], [-1.27, 5.42, 18.25], [-2.55, 4.55, 18.24], [-2.55, 3.43, 19.25], [-1.27, 6.38, 19.5], [-0.0, 3.42, 6.96], [-8.94, 2.76, 6.74], [-8.94, 1.8, 7.97], [-0.0, 0.92, 7.98], [-10.21, 7.22, 9.31], [-8.94, 2.71, 9.29], [-8.94, 1.81, 10.56], [-10.21, 0.9, 10.56], [0.0, 3.61, 11.84], [-8.94, 2.71, 11.84], [-8.94, 1.81, 13.11], [-10.21, 0.9, 13.11], [-10.21, 0.0, 14.39], [-8.94, 2.71, 14.39], [-8.94, 1.81, 15.67], [0.0, 0.9, 15.67], [-10.21, 0.0, 16.92], [-8.93, 2.71, 16.94], [-8.93, 1.81, 18.25], [-0.0, 0.93, 18.25], [-10.21, 7.05, 19.27], [-8.93, 2.78, 19.49], [-0.0, 7.03, 6.96], [-8.94, 6.38, 6.74], [-8.94, 5.41, 7.97], [-0.0, 4.53, 7.98], [-10.21, 3.61, 9.31], [-8.94, 6.32, 9.29], [-8.94, 5.42, 10.56], [-10.21, 4.51, 10.56], [0.0, 7.22, 11.84], [-8.94, 6.32, 11.84], [-8.94, 5.42, 13.11], [-10.21, 4.51, 13.11], [-10.21, 3.61, 14.39], [-8.94, 6.32, 14.39], [-8.94, 5.42, 15.67], [0.0, 4.51, 15.67], [-10.21, 3.6, 16.91], [-8.94, 6.32, 16.93], [-8.94, 5.41, 18.24], [-0.0, 4.54, 18.24], [-10.21, 3.43, 19.26], [-8.94, 6.38, 19.48], [-7.6, 3.26, 43.36], [-6.03, 5.47, 43.66], [-7.66, 6.78, 41.76], [-9.43, 4.28, 41.51], [-7.59, 3.27, 39.24], [-6.02, 5.5, 39.33], [-7.69, 6.74, 37.28], [-9.39, 4.34, 37.28], [-7.69, 3.13, 35.17], [-5.99, 5.54, 35.17], [-7.69, 6.74, 33.06], [-9.39, 4.34, 33.06], [-7.69, 3.13, 30.94], [-5.99, 5.54, 30.94], [-7.69, 6.74, 28.83], [-9.39, 4.34, 28.83], [-7.6, 3.29, 26.83], [-6.03, 5.52, 26.81], [-7.64, 6.8, 24.35], [-9.42, 4.32, 24.57], [-7.56, 3.29, 22.7], [-5.96, 5.46, 22.54], [-0.79, 5.66, 43.36], [-9.44, 0.65, 43.66], [-0.85, 1.97, 41.76], [-2.62, 6.69, 41.51], [-0.78, 5.68, 39.24], [-9.42, 0.68, 39.33], [-0.88, 1.93, 37.28], [-2.58, 6.74, 37.28], [-0.88, 5.54, 35.17], [-9.39, 0.72, 35.17], [-0.88, 1.93, 33.06], [-2.58, 6.74, 33.06], [-0.88, 5.54, 30.94], [-9.39, 0.72, 30.94], [-0.88, 1.93, 28.83], [-2.58, 6.74, 28.83], [-0.78, 5.69, 26.82], [-9.41, 0.68, 26.81], [-0.81, 2.01, 24.42], [-2.61, 6.72, 24.53], [-0.76, 5.73, 22.63], [-9.45, 0.72, 22.5], [-4.2, 0.85, 43.36], [-2.63, 3.06, 43.66], [-4.25, 4.38, 41.76], [-6.02, 1.87, 41.51], [-4.19, 0.87, 39.24], [-2.61, 3.09, 39.33], [-4.28, 4.34, 37.28], [-5.99, 1.93, 37.28], [-4.28, 0.72, 35.17], [-2.58, 3.13, 35.17], [-4.28, 4.34, 33.06], [-5.99, 1.93, 33.06], [-4.28, 0.72, 30.94], [-2.58, 3.13, 30.94], [-4.28, 4.34, 28.83], [-5.99, 1.93, 28.83], [-4.18, 0.87, 26.84], [-2.6, 3.09, 26.84], [-4.23, 4.41, 24.46], [-5.99, 1.87, 24.57], [-4.17, 0.93, 22.65], [-2.61, 3.13, 22.6]], "relaxed_positions_A": [[-7.66, 3.42, 6.96], [-6.38, 2.76, 6.74], [-6.38, 1.8, 7.97], [-7.66, 0.92, 7.98], [-7.66, 7.22, 9.31], [-6.38, 2.71, 9.29], [-6.38, 1.81, 10.56], [-7.66, 0.9, 10.56], [-7.66, 3.61, 11.84], [-6.38, 2.71, 11.84], [-6.38, 1.81, 13.11], [-7.66, 0.9, 13.11], [-7.66, 0.0, 14.39], [-6.38, 2.71, 14.39], [-6.38, 1.81, 15.67], [-7.66, 0.9, 15.67], [-7.66, 7.21, 16.92], [-6.38, 2.7, 16.94], [-6.38, 1.8, 18.27], [-7.66, 0.92, 18.24], [-7.66, 7.04, 19.27], [-6.38, 2.76, 19.5], [-7.66, 7.03, 6.96], [-6.38, 6.38, 6.74], [-6.38, 5.41, 7.97], [-7.66, 4.53, 7.98], [-7.66, 3.61, 9.31], [-6.38, 6.32, 9.29], [-6.38, 5.42, 10.56], [-7.66, 4.51, 10.56], [-7.66, 7.22, 11.84], [-6.38, 6.32, 11.84], [-6.38, 5.42, 13.11], [-7.66, 4.51, 13.11], [-7.66, 3.61, 14.39], [-6.38, 6.32, 14.39], [-6.38, 5.42, 15.67], [-7.66, 4.51, 15.67], [-7.66, 3.6, 16.93], [-6.38, 6.32, 16.93], [-6.39, 5.41, 18.27], [-7.66, 4.53, 18.24], [-7.66, 3.43, 19.28], [-6.39, 6.38, 19.47], [-5.11, 3.42, 6.96], [-3.83, 2.76, 6.74], [-3.83, 1.8, 7.97], [-5.11, 0.92, 7.98], [-5.11, 7.22, 9.31], [-3.83, 2.71, 9.29], [-3.83, 1.81, 10.56], [-5.11, 0.9, 10.56], [-5.11, 3.61, 11.84], [-3.83, 2.71, 11.84], [-3.83, 1.81, 13.11], [-5.11, 0.9, 13.11], [-5.11, 0.0, 14.39], [-3.83, 2.71, 14.39], [-3.83, 1.81, 15.67], [-5.11, 0.9, 15.67], [-5.1, -0.01, 16.92], [-3.83, 2.71, 16.93], [-3.83, 1.8, 18.26], [-5.11, 0.92, 18.24], [-5.11, 7.04, 19.28], [-3.84, 2.76, 19.48], [-5.11, 7.03, 6.96], [-3.83, 6.38, 6.74], [-3.83, 5.41, 7.97], [-5.11, 4.53, 7.98], [-5.11, 3.61, 9.31], [-3.83, 6.32, 9.29], [-3.83, 5.42, 10.56], [-5.11, 4.51, 10.56], [-5.11, 7.22, 11.84], [-3.83, 6.32, 11.84], [-3.83, 5.42, 13.11], [-5.11, 4.51, 13.11], [-5.11, 3.61, 14.39], [-3.83, 6.32, 14.39], [-3.83, 5.42, 15.67], [-5.11, 4.51, 15.67], [-5.11, 3.6, 16.93], [-3.83, 6.31, 16.94], [-3.83, 5.4, 18.27], [-5.11, 4.53, 18.24], [-5.11, 3.43, 19.28], [-3.83, 6.37, 19.49], [-2.55, 3.42, 6.96], [-1.28, 2.76, 6.74], [-1.28, 1.8, 7.97], [-2.55, 0.92, 7.98], [-2.55, 7.22, 9.31], [-1.28, 2.71, 9.29], [-1.28, 1.81, 10.56], [-2.55, 0.9, 10.56], [-2.55, 3.61, 11.84], [-1.28, 2.71, 11.84], [-1.28, 1.81, 13.11], [-2.55, 0.9, 13.11], [-2.55, 0.0, 14.39], [-1.28, 2.71, 14.39], [-1.28, 1.81, 15.67], [-2.55, 0.9, 15.67], [-2.56, 7.21, 16.93], [-1.28, 2.71, 16.93], [-1.28, 1.8, 18.27], [-2.56, 0.92, 18.24], [-2.56, 7.04, 19.28], [-1.28, 2.76, 19.48], [-2.55, 7.03, 6.96], [-1.28, 6.38, 6.74], [-1.28, 5.41, 7.97], [-2.55, 4.53, 7.98], [-2.55, 3.61, 9.31], [-1.28, 6.32, 9.29], [-1.28, 5.42, 10.56], [-2.55, 4.51, 10.56], [-2.55, 7.22, 11.84], [-1.28, 6.32, 11.84], [-1.28, 5.42, 13.11], [-2.55, 4.51, 13.11], [-2.55, 3.61, 14.39], [-1.28, 6.32, 14.39], [-1.28, 5.42, 15.67], [-2.55, 4.51, 15.67], [-2.56, 3.6, 16.93], [-1.28, 6.32, 16.94], [-1.27, 5.41, 18.27], [-2.55, 4.53, 18.25], [-2.56, 3.43, 19.29], [-1.28, 6.38, 19.5], [-0.0, 3.42, 6.96], [-8.94, 2.76, 6.74], [-8.94, 1.8, 7.97], [-0.0, 0.92, 7.98], [-10.21, 7.22, 9.31], [-8.94, 2.71, 9.29], [-8.94, 1.81, 10.56], [-10.21, 0.9, 10.56], [0.0, 3.61, 11.84], [-8.94, 2.71, 11.84], [-8.94, 1.81, 13.11], [-10.21, 0.9, 13.11], [-10.21, 0.0, 14.39], [-8.94, 2.71, 14.39], [-8.94, 1.81, 15.67], [0.0, 0.9, 15.67], [-10.21, -0.0, 16.93], [-8.93, 2.71, 16.93], [-8.94, 1.8, 18.27], [0.0, 0.92, 18.25], [-10.21, 7.05, 19.3], [-8.94, 2.77, 19.48], [-0.0, 7.03, 6.96], [-8.94, 6.38, 6.74], [-8.94, 5.41, 7.97], [-0.0, 4.53, 7.98], [-10.21, 3.61, 9.31], [-8.94, 6.32, 9.29], [-8.94, 5.42, 10.56], [-10.21, 4.51, 10.56], [0.0, 7.22, 11.84], [-8.94, 6.32, 11.84], [-8.94, 5.42, 13.11], [-10.21, 4.51, 13.11], [-10.21, 3.61, 14.39], [-8.94, 6.32, 14.39], [-8.94, 5.42, 15.67], [0.0, 4.51, 15.67], [-10.21, 3.6, 16.92], [-8.94, 6.32, 16.93], [-8.94, 5.41, 18.26], [-0.0, 4.53, 18.24], [-10.22, 3.43, 19.28], [-8.93, 6.36, 19.48], [-7.63, 3.22, 43.44], [-6.07, 5.43, 43.74], [-7.69, 6.75, 41.84], [-9.46, 4.25, 41.59], [-7.62, 3.24, 39.32], [-6.05, 5.47, 39.41], [-7.72, 6.71, 37.36], [-9.42, 4.3, 37.36], [-7.72, 3.1, 35.25], [-6.02, 5.51, 35.25], [-7.72, 6.71, 33.14], [-9.42, 4.3, 33.14], [-7.72, 3.1, 31.02], [-6.02, 5.51, 31.02], [-7.72, 6.71, 28.91], [-9.42, 4.3, 28.91], [-7.59, 3.29, 26.95], [-6.03, 5.52, 26.87], [-7.64, 6.79, 24.46], [-9.42, 4.32, 24.7], [-7.59, 3.3, 22.84], [-5.98, 5.44, 22.66], [-0.82, 5.63, 43.44], [-9.47, 0.62, 43.74], [-0.88, 1.94, 41.84], [-2.65, 6.66, 41.59], [-0.82, 5.65, 39.32], [-9.45, 0.65, 39.41], [-0.91, 1.9, 37.36], [-2.62, 6.71, 37.36], [-0.91, 5.51, 35.25], [-9.42, 0.69, 35.25], [-0.91, 1.9, 33.14], [-2.62, 6.71, 33.14], [-0.91, 5.51, 31.02], [-9.42, 0.69, 31.02], [-0.91, 1.9, 28.91], [-2.62, 6.71, 28.91], [-0.77, 5.69, 26.95], [-9.42, 0.69, 26.86], [-0.82, 2.01, 24.5], [-2.62, 6.74, 24.62], [-0.74, 5.71, 22.78], [-9.45, 0.73, 22.58], [-4.23, 0.82, 43.44], [-2.66, 3.03, 43.74], [-4.28, 4.34, 41.84], [-6.06, 1.84, 41.59], [-4.22, 0.84, 39.32], [-2.65, 3.06, 39.41], [-4.32, 4.3, 37.36], [-6.02, 1.9, 37.36], [-4.32, 0.69, 35.25], [-2.62, 3.1, 35.25], [-4.32, 4.3, 33.14], [-6.02, 1.9, 33.14], [-4.32, 0.69, 31.02], [-2.62, 3.1, 31.02], [-4.32, 4.3, 28.91], [-6.02, 1.9, 28.91], [-4.17, 0.87, 26.95], [-2.62, 3.1, 26.89], [-4.23, 4.4, 24.55], [-6.02, 1.89, 24.66], [-4.18, 0.95, 22.77], [-2.62, 3.14, 22.68]], "largest_force_eV_per_A": 0.148}, "run_times": ["structure search with the learned potential PET-MAD and D3 (242 atoms): 793 s on 16 vCPUs (AMD EPYC).", "r²SCAN+rVV10 potentials and edges of a bulk crystal in our DFT code, 2 runs (2 atoms): 3 to 5 s each on 16 vCPUs (AMD EPYC).", "HSE06 band edges of a bulk crystal in our DFT code, 2 runs (2 atoms): 5 to 6 s each on 16 vCPUs (AMD EPYC).", "r²SCAN+rVV10 relaxation of a slab in our DFT code, 3 runs (66 to 242 atoms): 107 to 758 s each on 16 vCPUs (AMD EPYC, Intel Xeon).", "r²SCAN+rVV10 single point of a slab in our DFT code, 3 runs (66 to 242 atoms): 47 to 314 s each on 16 vCPUs (AMD EPYC, Intel Xeon)."]}